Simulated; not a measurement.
{"formula": "GdBiO4", "space_group": "C2/c", "property": "band gap", "method": {"name": "HSE06, without phonons or spin–orbit coupling, but for the values that name the coupling", "program": "dft", "known_error": "In our tests on 150 semiconductors to which it gave 1 to 4 eV, HSE06 missed the measured gap by 0.3 eV on average, and was up to about 1 eV too narrow in ionic ones."}, "notes": ["That is with the moments along c, and is only an estimate, since a magnet's band edges may be other states in the two methods.", "Coordinates of k are in the reciprocal axes of the conventional cell.", "The remaining notes are on the crystal's structure and ground state.", "r²SCAN can choose the wrong magnetic order, or give one to a crystal that really has none."], "structure": {"cell": {"a": 7.266, "b": 11.215, "c": 5.268, "beta": 130.62}, "sites": [["Gd", "4e", 0, 0.1359, 0.25], ["Bi", "4e", 0, 0.6015, 0.25], ["O", "8f", 0.1711, 0.2831, 0.6673], ["O", "8f", 0.2429, 0.4719, 0.2311]], "relaxed_in": "r²SCAN", "starting_structure": "a guess, made by putting other elements into another crystal's structure, and relaxing or resizing it with learned potentials"}, "values": {"band_gap_eV": 2.21, "gap_type": "indirect", "valence_top_at": "zone-boundary point k = (0, 1, 0)", "conduction_bottom_at": "Γ", "least_direct_gap_eV": 2.29, "least_direct_gap_at": "Γ", "band_gap_with_spin_orbit_eV": 2.24}, "ground_state": {"method": "r²SCAN", "program": "dft", "energy_above_hull_meV_per_atom": 6, "band_gap_eV": 1.19, "band_gap_with_spin_orbit_eV": 1.22, "magnetic_order": "antiferromagnetic"}, "notes_on_the_results": {"notes": ["The gap with spin–orbit coupling is HSE06's, plus the 0.03 eV that the coupling adds to the gap in r²SCAN on this structure.", "The remaining notes are on the crystal's structure and ground state.", "The crystal lies 6 meV per atom above another structure of this formula, one built by analogy with a form of PrBiO₄, in space group P2_1/c."]}, "run_times": {"this_property": ["HSE06 single point with band energies (12 atoms, 45 k-points, bands at 2 k-points, spin-polarised): 68 s on 16 vCPUs (AMD EPYC)."]}}